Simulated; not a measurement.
{"series": "Selective deposition: Ta(NMe₂)₅ [pentakis(dimethylamido)tantalum] on a layer of each inhibitor on bare Ru(0001)", "what_changes": "the inhibitor", "about": "These values are gathered from the members' own records, and the series may have further members that aren't given here. A pair of members is compared in the methods that have both. The methods disagree on it if two put it in opposite orders, each by more than any stated margin, and it's otherwise too close to tell if one is within that margin. Signs are counted likewise. A percentage is null where the mean size is within the margin. Agreement between methods doesn't show that they're right.", "quantities": [{"quantity": "the whole precursor's adsorption energy on the full layer, in eV", "methods_and_checks": ["Plane-wave PAW DFT on slabs in the DFT code. Learned potentials proposed the structures, r²SCAN+rVV10 converged them, and any other method is a single point on those. Energies have no zero-point terms. Each member has the fastest of its searched reactions, by transition-state theory at 250 °C and 10 Pa, so the sort can change along the series. A product can fall back until its by-product leaves, or until a further step uses it up, which is assumed to take a second. An H atom that splits off an arriving molecule on a metal is assumed not to return. The layer is one packing in a small periodic cell, on an ideal slab, and a missing molecule repeats in every cell. A real layer has a range of gaps, and boundaries and dirt, and can spread aside to make room. A co-reactant can also change it, as by hydrolysing a silane's remaining ligands. So these numbers don't say whether a real film grows. No barrier in a layer has been checked against a measurement. Forty cases on layers were searched again, from another seed and with twice the effort. In r²SCAN+rVV10, 76 bound states moved by 0.06 eV on average (5% of the binding), and three were lower by 0.2 to 0.9 eV. 126 reactions' tops moved by 0.15 eV (13% of their mean distance from the gas's level): 12 were lower by 0.2 to 1.3 eV, and 14 higher by 0.2 to 1.0. So the fastest rate at 250 °C moved over a hundredfold on 17 of 75 faces. Both searches share their potentials and their rules for sites, and can miss the same path. These are calculated steps on ideal slabs, and no forecast of whether or where a film grows, even where the methods agree. A rule that we built on such steps called 22 of 50 published cases of selective deposition rightly (44%), where always saying “no selectivity” gets 25."], "members": [{"member": "AcOH [acetic acid]", "r²SCAN+rVV10": -0.62, "rev-vdW-DF2": -0.54, "optB88-vdW": -0.84}, {"member": "Hacac [acetylacetone (enol)]", "r²SCAN+rVV10": -1.07, "rev-vdW-DF2": -0.91, "optB88-vdW": -1.3}, {"member": "SiMe₂(NMe₂)₂ [bis(dimethylamino)dimethylsilane]", "r²SCAN+rVV10": -0.73, "optB88-vdW": -0.92}, {"member": "SiMe₃(NMe₂) [(dimethylamino)trimethylsilane]", "r²SCAN+rVV10": -0.64, "rev-vdW-DF2": -0.54, "optB88-vdW": -0.82}, {"member": "aniline", "r²SCAN+rVV10": -1.14, "rev-vdW-DF2": -0.91, "optB88-vdW": -1.23}]}, {"quantity": "the energy of the fastest reaction's top on the full layer, from the reactants, in eV"}, {"quantity": "the whole precursor's adsorption energy on the layer with one molecule missing, in eV", "methods_and_checks": ["Plane-wave PAW DFT on slabs in the DFT code. Learned potentials proposed the structures, r²SCAN+rVV10 converged them, and any other method is a single point on those. Energies have no zero-point terms. Each member has the fastest of its searched reactions, by transition-state theory at 250 °C and 10 Pa, so the sort can change along the series. A product can fall back until its by-product leaves, or until a further step uses it up, which is assumed to take a second. An H atom that splits off an arriving molecule on a metal is assumed not to return. The layer is one packing in a small periodic cell, on an ideal slab, and a missing molecule repeats in every cell. A real layer has a range of gaps, and boundaries and dirt, and can spread aside to make room. A co-reactant can also change it, as by hydrolysing a silane's remaining ligands. So these numbers don't say whether a real film grows. No barrier in a layer has been checked against a measurement. Forty cases on layers were searched again, from another seed and with twice the effort. In r²SCAN+rVV10, 76 bound states moved by 0.06 eV on average (5% of the binding), and three were lower by 0.2 to 0.9 eV. 126 reactions' tops moved by 0.15 eV (13% of their mean distance from the gas's level): 12 were lower by 0.2 to 1.3 eV, and 14 higher by 0.2 to 1.0. So the fastest rate at 250 °C moved over a hundredfold on 17 of 75 faces. Both searches share their potentials and their rules for sites, and can miss the same path. These are calculated steps on ideal slabs, and no forecast of whether or where a film grows, even where the methods agree. A rule that we built on such steps called 22 of 50 published cases of selective deposition rightly (44%), where always saying “no selectivity” gets 25."], "members": [{"member": "AcOH [acetic acid]", "r²SCAN+rVV10": -0.62, "rev-vdW-DF2": -0.52, "optB88-vdW": -0.81}, {"member": "Hacac [acetylacetone (enol)]", "r²SCAN+rVV10": -1.17, "rev-vdW-DF2": -0.93, "optB88-vdW": -1.27}, {"member": "SiMe₂(NMe₂)₂ [bis(dimethylamino)dimethylsilane]", "r²SCAN+rVV10": -1.26, "rev-vdW-DF2": -1.04, "optB88-vdW": -1.41}, {"member": "SiMe₃(NMe₂) [(dimethylamino)trimethylsilane]", "r²SCAN+rVV10": -1.46, "rev-vdW-DF2": -1.17, "optB88-vdW": -1.56}, {"member": "aniline", "r²SCAN+rVV10": -1.39, "rev-vdW-DF2": -1.07, "optB88-vdW": -1.37}]}, {"quantity": "the energy of the fastest reaction's top on the layer with one molecule missing, from the reactants, in eV"}]}